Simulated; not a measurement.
{"series": "Core-level shifts of the host's atoms around a guest on a site of La next to Zr on a site of La in hexagonal La₂O₃", "what_changes": "the guest and the charge, and with them at times the shape or the kind of site", "about": "These values are gathered from the members' own records, and the series may have further members that aren't given here. A pair of members is compared in the methods that have both. The methods disagree on it if two put it in opposite orders, each by more than any stated margin, and it's otherwise too close to tell if one is within that margin. Signs are counted likewise. A percentage is null where the mean size is within the margin. Agreement between methods doesn't show that they're right.", "quantities": [{"quantity": "the O 1s shift of any O that is bonded to H, or else of the defect's own O, or else of the one whose bonds it changes most, or if our count of bonds finds none, of the one within 5.5 Å that has the largest initial-state shift, against its own site in the perfect crystal (or, if it's on none, the mean of the sites), in eV", "methods_and_checks": ["Each is a ΔSCF shift in VASP, with a whole core hole, on r²SCAN's structure in a cell of 120 sites, and is positive for a higher binding energy. A small v is a vacancy. This method missed its lab check: r²SCAN's shifts of hosts' atoms were a mean 56% off those measured for the same bonds at surfaces, at interfaces and in films, mostly too large at charged defects and too small at neutral ones, and its shifts of guests were 89% off. That of Si–H in silicon had the wrong sign, and no metal's line was checked."], "members": [{"member": "Al_La–Zr_La(+1)", "note": "The O is on or near a site of its own, 1.8 Å from the nearest part of the defect, and has 1 Al at 1.80 Å, 1 Zr at 2.14 Å and 2 La at 2.47 Å.", "r²SCAN": 0.88, "HSE06": 0.93, "PBEsol": 0.8}, {"member": "Al_La–Zr_La(-1)", "note": "The O is on or near a site of its own, 1.8 Å from the nearest part of the defect, and has 1 Al at 1.77 Å, 1 Zr at 2.38 Å and 2 La at 2.48 to 2.49 Å. Another O's initial-state shift in r²SCAN is the other way, -0.41 eV against this one's +0.17.", "r²SCAN": 0.44, "HSE06": 0.42, "PBEsol": 0.43}, {"member": "Ge_La–Zr_La(+2)", "note": "The O is on or near a site of its own, 1.8 Å from the nearest part of the defect, and has 1 Ge at 1.81 Å, 1 Zr at 2.20 Å and 2 La at 2.55 Å.", "r²SCAN": 1.49, "HSE06": 1.56, "PBEsol": 1.37}, {"member": "Ge_La–Zr_La(-2)", "note": "The O is on or near a site of its own, 2.0 Å from the nearest part of the defect, and has 1 Zr at 2.03 Å and 2 La at 2.32 to 2.33 Å. Another O's initial-state shift in r²SCAN is the other way, +0.54 eV against this one's -0.15.", "r²SCAN": -0.13, "HSE06": -0.14, "PBEsol": -0.14}, {"member": "Hf_La–Zr_La(+2)", "note": "The O is on or near a site of its own, 2.2 Å from the nearest part of the defect, and has 1 Hf at 2.16 Å, 1 Zr at 2.16 Å and 2 La at 2.53 Å. The empty site of O is of kind 2 of 2, which has 4 La at 2.37 to 2.45 Å in the perfect crystal.", "r²SCAN": 0.64, "HSE06": 0.68, "PBEsol": 0.59}, {"member": "Hf_La–Zr_La(0)", "note": "The O is on or near a site of its own, 2.1 Å from the nearest part of the defect, and has 1 Hf at 2.08 Å, 1 Zr at 2.18 Å and 2 La at 2.48 to 2.49 Å. The empty site of O is of kind 2 of 2, which has 4 La at 2.37 to 2.45 Å in the perfect crystal. Another O's initial-state shift in r²SCAN is the other way, -0.32 eV against this one's +0.28.", "r²SCAN": 0.3, "HSE06": 0.29, "PBEsol": 0.32}, {"member": "Si_La–Zr_La(+2)", "note": "The O is on or near a site of its own, 1.7 Å from the nearest part of the defect, and has 1 Si at 1.68 Å, 1 Zr at 2.20 Å and 2 La at 2.54 Å.", "r²SCAN": 1.62, "HSE06": 1.68, "PBEsol": 1.48}, {"member": "Sr_La–Zr_La(0)", "note": "The O is on or near a site of its own, 2.1 Å from the nearest part of the defect, and has 1 Zr at 2.07 Å, 2 La at 2.38 Å and 1 Sr at 2.45 Å. Another O's initial-state shift in r²SCAN is the other way, -0.16 eV against this one's +0.18.", "r²SCAN": 0.31, "HSE06": 0.32, "PBEsol": 0.28}, {"member": "Y_La–Zr_La(+1)", "note": "The O is on or near a site of its own, 2.2 Å from the nearest part of the defect, and has 1 Zr at 2.18 Å, 1 Y at 2.52 Å and 4 La at 2.67 to 3.23 Å. The empty site of O is of kind 2 of 2, which has 4 La at 2.37 to 2.45 Å in the perfect crystal.", "r²SCAN": 0.51, "HSE06": 0.52, "PBEsol": 0.47}, {"member": "Y_La–Zr_La(-1)", "note": "The O is on or near a site of its own, 2.2 Å from the nearest part of the defect, and has 1 Zr at 2.16 Å, 1 Y at 2.21 Å and 2 La at 2.42 Å. Another O's initial-state shift in r²SCAN is the other way, +0.30 eV against this one's -0.02.", "r²SCAN": -0.03, "HSE06": -0.07, "PBEsol": 0.0}], "agreement": {"margin": 0.1, "all methods": {"on_each_member's_sign": {"agree": 9, "disagree": 0, "too_close_to_tell": 1}, "on_each_pair's_order": {"agree": 41, "disagree": 0, "too_close_to_tell": 4}}, "HSE06 against r²SCAN": {"on_each_member's_sign": {"agree": 9, "disagree": 0, "too_close_to_tell": 1}, "on_each_pair's_order": {"agree": 41, "disagree": 0, "too_close_to_tell": 4}, "mean_difference": 0.016, "mean_absolute_difference_as_percent_of_the_mean_size": 5.0, "mean_absolute_difference_in_changes_between_members_as_percent_of_their_mean_size": 6.6}, "PBEsol against r²SCAN": {"on_each_member's_sign": {"agree": 9, "disagree": 0, "too_close_to_tell": 1}, "on_each_pair's_order": {"agree": 42, "disagree": 0, "too_close_to_tell": 3}, "mean_difference": -0.043, "mean_absolute_difference_as_percent_of_the_mean_size": 8.3, "mean_absolute_difference_in_changes_between_members_as_percent_of_their_mean_size": 9.9}}}]}